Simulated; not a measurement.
{"material": "Fm-3m ScSe(100) on P-3m1 Nd₂O₃(0001)", "family": "metals on semiconductors and insulators", "design": {"substrate": "Nd2O3", "film": "ScSe", "fit": 1}, "method": "One abrupt interface between two stoichiometric slabs in vacuum, at 0 K, with the film strained to the substrate. Indices are on the axes of each space group's standard setting. Each crystal was relaxed beforehand in r²SCAN+rVV10 in VASP. The learned potential PET-MAD ranked its faces and endings, and with D3 chose the arrangement, and but for magnetic metals and some other magnets set the film's thinning and inner displacements and each slab's far face, which DFT holds as they are. r²SCAN+rVV10 in our DFT code (PAW, 480 eV, dipole correction) relaxed up to 6 Å on each side of the interface, and the same atoms of each slab alone, for up to three pairs of endings. The values are those of the pair with the highest work of separation less the cost of its two cuts, which is the potential's less what the bare slabs gain in DFT. Band edges are those of the unstrained bulk crystals in HSE06, plus any spin–orbit shift from r²SCAN in VASP, lined up by the atoms' potentials in each slab's middle, and followed to the interface along any field there.", "check_against_measurements": {"summary": "The barriers were compared with published measurements on 249 pairs, whatever face was measured and with a pair's two barriers related by its measured gap, and were 0.45 eV off for electrons and 0.53 for holes (root mean square), with the largest misses on wide gaps. Their differences between two substrates under one metal beat predicting none, though for electrons only narrowly without the gaps of over 5 eV, but those between two metals on one substrate didn't: they were 0.44 eV off against 0.38, though 70% of those measured at 0.2 eV or more had the right sign. The works were compared with those of 62 pairs, mostly from liquid drops on ceramics or glass and then raised by 28% (the median by which the solid metals' calculated surface energies exceed their liquids' measured surface tensions), and were 0.76 J/m² too high on average, most of all on nitrides, SiC and diamond, and their differences were worse than predicting none (1.04 against 0.54 J/m²). The dipole is unchecked. Where two metals' barriers were calculated to differ by 0.65 eV or more, the measured difference was typically a third of that, so a ranking of metals is the calculation's, and may not hold in real contacts. The 25 electron barriers that were calculated at 0.6 eV or less, with 1.5 eV or more for holes, were 0.5 eV too low on average. About a fifth of the library was added after this comparison: most of its magnets, ordered alloys and semimetals, every crystal of over 24 atoms, and those with Pr, Nd or a noble gas. Eleven electron barriers with those metals, seven of them Cr's, were then 0.77 eV off, or 0.43 without Cr on BN, which was 2.2 eV too low. Three more were stopped unfinished.", "properties": {"electron barrier": {"bar": "missed, with an error in a change of substrate of 0.63 eV, against a bar of 0.40 and 1.31 for predicting no change", "least_change_taken_as_resolved": "0.65 eV"}, "hole barrier": {"bar": "missed, with an error in a change of substrate of 0.80 eV, against a bar of 0.40 and 1.71 for predicting no change", "least_change_taken_as_resolved": "0.8 eV"}}, "failed": {"a barrier's change between two metals on one substrate": "an error of 0.44 eV, against a bar of 0.40 and 0.38 for predicting no change", "work of separation": "an error in a change of 1.04 J/m², against a bar of 0.45 and 0.54 for predicting no change"}}, "known_limit": "Against measurements of liquid metals on crystals with a gap, this method's works of separation did worse than predicting no change. They are those of ideal, clean faces, and can be many times the measured ones, above all on diamond, SiC and nitrides.", "warnings": ["The 4f electrons of Nd are held in the core, as for a trivalent atom, by pslibrary's PAW files with an added f projector that was set by agreement with VASP.", "In real Nd₂O₃, 4f levels can lie inside this gap, which may then be narrower by half an eV or more, and neither code has them.", "Nothing tests how far the two crystals would react in time, or whether this interface could be grown. Other faces, endings or oxygen contents can give very different values."], "caution": "Some of these results are doubtful; see the notes after them.", "substrate": {"formula": "Nd2O3", "space_group": "P-3m1", "lattice_lengths_A": [3.841, 3.841, 5.984], "face": "(0001)", "cells_in_the_ending": 1, "outer_planes_before_relaxing": "O, Nd at 0.6 Å, O at 2.1 Å", "on_the_relaxed_bare_face": "each element's outermost atom lies at a depth of 0.0 Å for O and 0.6 Å for Nd", "hse06_gap_eV": 5.27, "r2scan_rvv10_gap_without_spin_orbit_coupling_eV": 4.22, "spin_orbit_coupling_included": true, "bare_ionisation_energy_eV": 6.73, "bare_electron_affinity_eV": 1.46}, "film": {"formula": "ScSe", "space_group": "Fm-3m", "lattice_lengths_A": [5.454, 5.454, 5.454], "face": "(100)", "cells_in_the_ending": 1, "outer_planes_before_relaxing": "ScSe, ScSe at 2.7 Å", "on_the_relaxed_bare_face": "each element's outermost atom lies at a depth of 0.0 Å for Se and 0.4 Å for Sc", "note": "The lattice lengths are the unstrained crystal's, and the bare levels the strained film's.", "bare_work_function_eV": 2.98}, "fit": "5 cells of ScSe(100) on 6 of Nd₂O₃(0001), with [011] along [11-20], in 76.7 Å² and 170 atoms; the film is strained by +3.5% and −0.4% in the plane and −0.2% along its normal", "values": {"electron_barrier_eV": 1.14, "hole_barrier_eV": 4.13, "work_of_separation_J_per_m2": 1.14, "shortest_distance_across_A": 1.99, "interface_dipole_eV": 0.37}, "standard_errors": {}, "definitions": {"electron_barrier_eV": "The substrate's conduction edge less the Fermi level.", "hole_barrier_eV": "The Fermi level less the substrate's valence edge.", "work_of_separation_J_per_m2": "The energy to part the interface into two relaxed slabs, with the film still strained.", "shortest_distance_across_A": "The shortest distance between an atom of the substrate and one of the film.", "interface_dipole_eV": "How far joining raises the film's levels against the substrate's, from where a common vacuum level puts them."}, "search": ["the learned potential PET-MAD, with D3's dispersion, relaxed 32 placings, and has a work of separation of 1.19 J/m² for this one", "Nd₂O₃ ends, before relaxing and in one cell of its face, in O, Nd at 0.6 Å, O at 2.1 Å", "ScSe ends, before relaxing and in one cell of its face, in ScSe, ScSe at 2.7 Å", "the potential has no spin, and was given La in place of Nd"], "other_endings": [], "bonding": "shortest distance across 1.99 Å (Sc–O, the film's atom first); contacts within 1.17 times their covalent radii and 0.7 Å of both atoms' shortest: Sc–O 5.2 per nm² at 1.99–2.03 Å, Se–Nd 9.1 per nm² at 2.97–3.48 Å, Sc–Nd 1.3 per nm² at 3.46 Å", "structure": {"cell_A": [[3.841, 0.0, 0.0], [0.0, 19.959, 0.0], [0.0, 0.0, 50.4]], "symbols": "O Nd O Nd O O Nd O Nd O O Nd O Nd O O Nd O Nd O O Nd O Nd O O Nd O Nd O O Nd O Nd O O Nd O Nd O O Nd O Nd O O Nd O Nd O O Nd O Nd O O Nd O Nd O O Nd O Nd O O Nd O Nd O O Nd O Nd O O Nd O Nd O O Nd O Nd O O Nd O Nd O O Nd O Nd O O Nd O Nd O O Nd O Nd O O Nd O Nd O O Nd O Nd O O Nd O Nd O Sc Se Sc Se Sc Se Sc Se Sc Se Sc Se Sc Se Sc Se Sc Se Sc Se Sc Se Sc Se Sc Se Sc Se Sc Se Sc Se Sc Se Sc Se Sc Se Sc Se Sc Se Sc Se Sc Se Sc Se Sc Se", "substrate_atoms": 120, "positions_from_the_learned_potential_A": [[3.84, 2.22, 7.1], [1.92, 1.11, 7.78], [0.0, 0.01, 9.35], [3.84, 2.22, 10.88], [1.92, 1.11, 11.58], [-0.0, 2.22, 13.39], [1.92, 1.11, 14.03], [0.0, 0.0, 15.51], [-0.0, 2.22, 16.98], [1.92, 1.11, 17.63], [-0.0, 2.22, 19.37], [1.92, 1.11, 20.01], [0.0, 0.0, 21.49], [-0.0, 2.22, 22.97], [1.92, 1.11, 23.61], [3.83, 2.22, 25.47], [1.91, 1.12, 26.13], [3.79, 0.13, 27.69], [0.0, 2.16, 29.24], [0.04, 0.09, 30.44], [1.92, 5.54, 7.1], [3.84, 4.43, 7.78], [1.92, 3.33, 9.35], [1.92, 5.54, 10.88], [0.0, 4.44, 11.58], [1.92, 5.54, 13.39], [-0.0, 4.44, 14.03], [1.92, 3.33, 15.51], [1.92, 5.54, 16.98], [-0.0, 4.44, 17.63], [1.92, 5.54, 19.37], [-0.0, 4.44, 20.01], [1.92, 3.33, 21.49], [1.92, 5.54, 22.97], [-0.0, 4.44, 23.61], [1.92, 5.53, 25.46], [0.0, 4.43, 26.07], [1.92, 3.06, 28.07], [1.92, 5.59, 29.27], [0.0, 4.33, 30.27], [3.84, 8.87, 7.1], [1.92, 7.76, 7.78], [0.0, 6.66, 9.35], [3.84, 8.87, 10.88], [1.92, 7.76, 11.58], [-0.0, 8.87, 13.39], [1.92, 7.76, 14.03], [-0.0, 6.65, 15.51], [-0.0, 8.87, 16.98], [1.92, 7.76, 17.63], [-0.0, 8.87, 19.37], [1.92, 7.76, 20.01], [-0.0, 6.65, 21.49], [-0.0, 8.87, 22.97], [1.92, 7.76, 23.61], [0.0, 8.76, 25.68], [1.92, 7.68, 26.28], [0.01, 6.11, 27.77], [0.01, 9.2, 29.33], [1.93, 7.91, 29.01], [1.92, 12.2, 7.1], [3.84, 11.09, 7.78], [1.92, 9.99, 9.35], [1.92, 12.2, 10.88], [0.0, 11.09, 11.58], [1.92, 12.2, 13.39], [-0.0, 11.09, 14.03], [1.92, 9.98, 15.51], [1.92, 12.2, 16.98], [-0.0, 11.09, 17.63], [1.92, 12.2, 19.37], [-0.0, 11.09, 20.01], [1.92, 9.98, 21.49], [1.92, 12.2, 22.97], [-0.0, 11.09, 23.61], [1.92, 12.14, 25.36], [0.0, 11.08, 26.11], [1.92, 10.37, 27.88], [1.93, 12.4, 29.15], [0.01, 11.55, 30.27], [3.84, 15.52, 7.1], [1.92, 14.41, 7.78], [0.0, 13.31, 9.35], [3.84, 15.52, 10.88], [1.92, 14.42, 11.58], [-0.0, 15.52, 13.39], [1.92, 14.42, 14.03], [-0.0, 13.31, 15.51], [-0.0, 15.52, 16.98], [1.92, 14.42, 17.63], [-0.0, 15.52, 19.37], [1.92, 14.42, 20.01], [-0.0, 13.31, 21.49], [-0.0, 15.52, 22.97], [1.92, 14.42, 23.61], [0.0, 15.6, 25.74], [1.92, 14.27, 26.03], [0.01, 13.14, 27.46], [0.01, 15.64, 28.52], [1.93, 14.62, 28.99], [1.92, 18.85, 7.1], [3.84, 17.74, 7.78], [1.92, 16.64, 9.35], [1.92, 18.85, 10.88], [0.0, 17.74, 11.58], [1.92, 18.85, 13.39], [-0.0, 17.74, 14.03], [1.92, 16.63, 15.51], [1.92, 18.85, 16.98], [-0.0, 17.74, 17.63], [1.92, 18.85, 19.37], [-0.0, 17.74, 20.01], [1.92, 16.63, 21.49], [1.92, 18.85, 22.97], [-0.0, 17.74, 23.61], [1.92, 18.93, 25.37], [3.83, 17.93, 26.08], [1.93, 17.25, 27.79], [1.96, 18.74, 29.52], [0.0, 17.07, 30.31], [0.01, 12.12, 42.97], [1.93, 10.12, 43.3], [1.93, 10.12, 40.53], [0.01, 12.12, 40.41], [0.01, 12.13, 37.77], [1.93, 10.13, 37.77], [1.94, 10.05, 34.96], [0.01, 12.08, 35.01], [0.01, 11.85, 32.27], [1.93, 9.85, 32.16], [0.01, 8.13, 42.97], [1.93, 6.13, 43.3], [1.93, 6.13, 40.53], [0.01, 8.13, 40.41], [0.01, 8.14, 37.77], [1.93, 6.14, 37.77], [1.94, 6.16, 35.07], [0.01, 8.11, 35.19], [0.01, 8.02, 32.69], [1.93, 6.17, 32.32], [0.01, 4.13, 42.97], [1.93, 2.14, 43.3], [1.93, 2.14, 40.53], [0.01, 4.14, 40.41], [0.01, 4.15, 37.77], [1.93, 2.15, 37.77], [1.94, 2.16, 35.05], [0.01, 4.14, 35.04], [0.01, 4.26, 32.28], [1.94, 2.23, 32.16], [0.01, 0.14, 42.97], [1.93, 18.11, 43.3], [1.93, 18.11, 40.53], [0.01, 0.14, 40.41], [0.01, 0.15, 37.77], [1.93, 18.12, 37.77], [1.94, 18.15, 35.18], [0.01, 0.19, 35.1], [0.02, 0.25, 32.42], [1.93, 18.23, 32.53], [0.01, 16.11, 42.97], [1.93, 14.11, 43.3], [1.93, 14.11, 40.53], [0.01, 16.11, 40.41], [0.01, 16.12, 37.77], [1.93, 14.12, 37.77], [1.93, 14.08, 35.02], [0.01, 16.1, 34.98], [0.01, 16.31, 32.14], [1.93, 14.09, 32.2]], "relaxed_positions_A": [[3.84, 2.22, 7.1], [1.92, 1.11, 7.78], [0.0, 0.01, 9.35], [3.84, 2.22, 10.88], [1.92, 1.11, 11.58], [0.0, 2.22, 13.39], [1.92, 1.11, 14.03], [0.0, 0.0, 15.51], [0.0, 2.22, 16.98], [1.92, 1.11, 17.63], [0.0, 2.22, 19.37], [1.92, 1.11, 20.01], [0.0, 0.0, 21.49], [0.0, 2.22, 22.97], [1.92, 1.11, 23.61], [3.84, 2.22, 25.38], [1.92, 1.11, 26.04], [3.83, 0.1, 27.47], [0.0, 2.2, 29.07], [0.01, 0.15, 30.19], [1.92, 5.54, 7.1], [3.84, 4.43, 7.78], [1.92, 3.33, 9.35], [1.92, 5.54, 10.88], [0.0, 4.44, 11.58], [1.92, 5.54, 13.39], [0.0, 4.44, 14.03], [1.92, 3.33, 15.51], [1.92, 5.54, 16.98], [0.0, 4.44, 17.63], [1.92, 5.54, 19.37], [0.0, 4.44, 20.01], [1.92, 3.33, 21.49], [1.92, 5.54, 22.97], [0.0, 4.44, 23.61], [1.92, 5.48, 25.37], [0.0, 4.42, 25.99], [1.92, 2.91, 27.86], [1.92, 5.75, 29.19], [0.0, 4.35, 30.01], [3.84, 8.87, 7.1], [1.92, 7.76, 7.78], [0.0, 6.66, 9.35], [3.84, 8.87, 10.88], [1.92, 7.76, 11.58], [0.0, 8.87, 13.39], [1.92, 7.76, 14.03], [0.0, 6.65, 15.51], [0.0, 8.87, 16.98], [1.92, 7.76, 17.63], [0.0, 8.87, 19.37], [1.92, 7.76, 20.01], [0.0, 6.65, 21.49], [0.0, 8.87, 22.97], [1.92, 7.76, 23.61], [0.0, 8.76, 25.62], [1.92, 7.64, 26.22], [0.0, 6.08, 27.62], [0.0, 9.24, 29.11], [1.92, 7.99, 28.6], [1.92, 12.2, 7.1], [3.84, 11.09, 7.78], [1.92, 9.99, 9.35], [1.92, 12.2, 10.88], [0.0, 11.09, 11.58], [1.92, 12.2, 13.39], [0.0, 11.09, 14.03], [1.92, 9.98, 15.51], [1.92, 12.2, 16.98], [0.0, 11.09, 17.63], [1.92, 12.2, 19.37], [0.0, 11.09, 20.01], [1.92, 9.98, 21.49], [1.92, 12.2, 22.97], [0.0, 11.09, 23.61], [1.92, 12.14, 25.25], [0.0, 11.08, 26.04], [1.92, 10.5, 27.69], [1.92, 12.42, 28.97], [0.0, 11.6, 30.01], [3.84, 15.52, 7.1], [1.92, 14.41, 7.78], [0.0, 13.31, 9.35], [3.84, 15.52, 10.88], [1.92, 14.42, 11.58], [0.0, 15.52, 13.39], [1.92, 14.42, 14.03], [0.0, 13.31, 15.51], [0.0, 15.52, 16.98], [1.92, 14.42, 17.63], [0.0, 15.52, 19.37], [1.92, 14.42, 20.01], [0.0, 13.31, 21.49], [0.0, 15.52, 22.97], [1.92, 14.42, 23.61], [0.0, 15.61, 25.77], [1.92, 14.22, 26.02], [0.0, 13.08, 27.3], [0.0, 15.72, 28.4], [1.92, 14.62, 28.5], [1.92, 18.85, 7.1], [3.84, 17.74, 7.78], [1.92, 16.64, 9.35], [1.92, 18.85, 10.88], [0.0, 17.74, 11.58], [1.92, 18.85, 13.39], [0.0, 17.74, 14.03], [1.92, 16.63, 15.51], [1.92, 18.85, 16.98], [0.0, 17.74, 17.63], [1.92, 18.85, 19.37], [0.0, 17.74, 20.01], [1.92, 16.63, 21.49], [1.92, 18.85, 22.97], [0.0, 17.74, 23.61], [1.92, 18.93, 25.27], [3.84, 17.97, 26.02], [1.92, 17.32, 27.65], [1.93, 18.79, 29.37], [0.01, 17.19, 30.09], [0.01, 12.16, 42.75], [1.93, 10.16, 43.08], [1.93, 10.16, 40.31], [0.0, 12.16, 40.18], [0.01, 12.17, 37.54], [1.93, 10.17, 37.54], [1.93, 10.18, 34.72], [0.01, 12.15, 34.77], [0.0, 11.94, 32.01], [1.93, 9.94, 31.92], [0.01, 8.16, 42.75], [1.93, 6.17, 43.08], [1.93, 6.17, 40.31], [0.0, 8.16, 40.18], [0.01, 8.17, 37.54], [1.93, 6.18, 37.54], [1.93, 6.14, 34.85], [0.01, 8.16, 34.91], [0.01, 8.07, 32.36], [1.93, 6.19, 32.14], [0.01, 4.17, 42.75], [1.93, 2.18, 43.08], [1.93, 2.18, 40.31], [0.0, 4.17, 40.18], [0.01, 4.18, 37.54], [1.93, 2.19, 37.54], [1.93, 2.18, 34.79], [0.01, 4.17, 34.81], [0.01, 4.27, 32.0], [1.93, 2.28, 31.89], [0.01, 0.18, 42.75], [1.93, 18.14, 43.08], [1.93, 18.14, 40.31], [0.0, 0.18, 40.18], [0.01, 0.19, 37.54], [1.93, 18.15, 37.54], [1.93, 18.28, 34.94], [0.01, 0.25, 34.88], [0.01, 0.32, 32.19], [1.93, 18.3, 32.31], [0.01, 16.15, 42.75], [1.93, 14.15, 43.08], [1.93, 14.15, 40.31], [0.0, 16.15, 40.18], [0.01, 16.16, 37.54], [1.93, 14.16, 37.54], [1.93, 14.1, 34.72], [0.01, 16.17, 34.76], [0.01, 16.42, 31.94], [1.93, 14.17, 31.88]], "largest_force_eV_per_A": 0.037}, "notes_on_the_results": {"warnings": ["The joined cell has rearranged, moving an atom of O in Nd₂O₃ by 2.2 Å, and another search could end elsewhere."]}, "run_times": ["structure search with the learned potential PET-MAD and D3 (170 atoms): 285 s on 16 vCPUs (AMD EPYC).", "r²SCAN+rVV10 potentials and edges of a bulk crystal in our DFT code (5 atoms): 8 s on 16 vCPUs (AMD EPYC).", "HSE06 band edges of a bulk crystal in our DFT code (5 atoms): 29 s on 16 vCPUs (AMD EPYC).", "r²SCAN+rVV10 relaxation of a slab in our DFT code, 3 runs (50 to 170 atoms): 88 to 1,847 s each on 16 vCPUs (Intel Xeon).", "r²SCAN+rVV10 single point of a slab in our DFT code, 3 runs (50 to 170 atoms): 18 to 746 s each on 16 vCPUs (AMD EPYC, Intel Xeon)."]}